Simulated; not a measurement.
{"title": "Diffusion of Br through NbO-type WN, as an interstitial", "series": ["Br in conducting nitrides, between the sites", "Light impurities in NbO-type WN, between the sites"], "method": "Plane-wave PAW DFT in VASP 6.6.1, in a neutral periodic cell of the ideal crystal, of fixed size, with no spin–orbit coupling. The supercells have no spin, though PBEsol tested the guest's main structures for a moment. The learned potentials PET-OMat-S 1.0 and PET-MAD-S 1.6 proposed structures and shaped the optimiser's steps, and give none of the values. r²SCAN relaxed them with quicker settings: a coarse 2×2×2 k-mesh, a smearing of 0.2 eV, a cutoff of 400 eV, and softer PAW datasets, some with fewer semicore shells. Those also gave the guest's force constants, by central differences with the host held still. Its final energies are single points at 500 eV, with the recommended or harder datasets, on a 5×5×5 mesh in the coarse mesh's density (Harris's energy), extrapolated from a smearing of 0.1 eV to none. For those each structure was given any symmetry that it had within 0.1 Å, and stretched to those datasets' lattice, which was relaxed at 800 eV. r²SCAN+rVV10, PBEsol and RPBE gave single points at those structures on the coarse mesh, stretched to each one's own lattice (for r²SCAN+rVV10 only to first order, by the pressure), and take r²SCAN's correction for the mesh and its force constants. Each relaxed its own gases and elements.", "search": "Between them the potentials found 70 forms and tried 306 paths. r²SCAN's runs on those that could matter numbered 86 for single points, 7 for relaxations and 11 for searches for saddles. Each new saddle that converged was followed down to its ends. Twenty random cases were searched again, harder and from another seed but with the same potentials. They gave no path that was over 0.02 eV (1%) lower. The guest may push out a host atom that stays near, but the crystal has no other defect. In a real film, grain boundaries are often much faster than the lattice.", "definitions": "A migration barrier is the highest saddle of the lowest path found on which the guest can travel without end in those directions, over its lowest form. Directions are on the conventional cell's three axes. The diffusivity is a lone interstitial's, from harmonic transition-state theory for each hop found, summed over the crystal's network of them. It counts only the guest's own vibrations, and leaves out the host's, tunnelling, recrossing, expansion, melting and changes of phase. The theory fails where a barrier is under a few kT, and an error of 0.1 eV is 0.75 decades at 400 °C. The activation energy and D₀ are those of the tangent to ln D against 1/kT. The permeability is the interstitials' steady flux times a film's thickness, with 1 bar of each named gas on one side and no guest on the other. It assumes a dilute solution, surfaces in equilibrium with the gases, and that no compound of the guest forms, so under a reactive gas it's only a coefficient, to be scaled down to the guest's real activity. A relaxation volume is the defect's swelling of the crystal at a fixed shape: the rise in the cell's pressure times its volume, over the bulk modulus for an even scaling of the perfect crystal. A free crystal's can differ much where the crystal is anisotropic or its atoms shift under pressure, and a small one even in sign. The strain energy is roughly what the even swelling would release, and hasn't been taken off.", "known_errors": "We found no sound measurement for this sort of guest and host, so these values are unchecked. In tests, a still finer mesh moved barriers by up to 0.04 eV (3%) in eight cases, harder datasets at 600 eV by up to 0.01 eV (1%) in six, and a self-consistent density by as much in five. The fine mesh's own correction can be 0.2 eV (about 10%), so the path that the coarse one chose may not be quite the lowest. The cell's size wasn't tested. Relaxation volumes come from the coarse mesh, and were up to 12% off for five interstitials, and probably about 20% for copper's vacancy, though one doubtful test gave 50%. A hop that seemed to lie well under the highest had only one single point, which can miss its top.", "doubts": ["Some of these results are doubtful; see the notes after them."], "host": {"name": "NbO-type WN", "structure": "NbO type, which is rock salt with ordered vacancies on a quarter of both sites", "space_group": "Pm-3m (221)", "r²SCAN lattice constants, Å": [4.107, 4.107, 4.107], "r²SCAN bulk modulus, under a uniform stretch with no relaxation, GPa": 372, "supercell": "96 sites, about 12 Å or more from their images", "formation energy, eV per atom": {"r²SCAN": -0.45, "r²SCAN+rVV10": -0.51, "PBEsol": -0.54, "RPBE": -0.23}, "r²SCAN mean Bader charges, e": {"W": 1.46, "N": -1.46}}, "traps": "In r²SCAN, the N vacancy binds this guest by 2.85 eV. In r²SCAN, the W vacancy binds this guest by 4.55 eV. That vacancy isn't a plain one: with the guest a host atom leaves its site. With vacancies in equilibrium, r²SCAN has at most about 10^-3 of the guests as interstitials at 400 °C. So a measured diffusivity would be that much lower, unless the guest moves faster with vacancies, which wasn't calculated. Such traps lower the effective diffusivity, but not the steady permeation by interstitials.", "values": {"migration barrier in all three dimensions, eV": {"static": {"r²SCAN": 5.27, "r²SCAN+rVV10": 5.16, "PBEsol": 4.53, "RPBE": 4.72}, "with zero-point energies": {"r²SCAN": 5.26, "r²SCAN+rVV10": 5.14, "PBEsol": 4.53, "RPBE": 4.71}}, "agreement": "r²SCAN, r²SCAN+rVV10, PBEsol and RPBE put the lowest static barrier from 4.53 to 5.27 eV, a spread of 14% of r²SCAN's value.", "diffusivity": {"log₁₀ D, with D in m²/s": {"100 °C": {"r²SCAN": -79.4, "r²SCAN+rVV10": -77.8, "PBEsol": -69.2, "RPBE": -72.0}, "400 °C": {"r²SCAN": -47.7, "r²SCAN+rVV10": -46.8, "PBEsol": -42.0, "RPBE": -43.6}, "800 °C": {"r²SCAN": -33.0, "r²SCAN+rVV10": -32.5, "PBEsol": -29.5, "RPBE": -30.4}}, "activation energy at 400 °C, eV": {"r²SCAN": 5.27, "r²SCAN+rVV10": 5.15, "PBEsol": 4.51, "RPBE": 4.72}, "log₁₀ D₀ at 400 °C, with D₀ in m²/s": {"r²SCAN": -8.3, "r²SCAN+rVV10": -8.3, "PBEsol": -8.3, "RPBE": -8.3}}, "log₁₀ of the permeability, in atoms m⁻¹ s⁻¹": {"under Br₂": {"100 °C": {"r²SCAN": -125.0, "r²SCAN+rVV10": -120.6, "PBEsol": -108.9, "RPBE": -121.6}, "400 °C": {"r²SCAN": -61.9, "r²SCAN+rVV10": -59.4, "PBEsol": -52.9, "RPBE": -60.0}, "800 °C": {"r²SCAN": -32.6, "r²SCAN+rVV10": -31.0, "PBEsol": -26.9, "RPBE": -31.4}}, "under HBr and H₂": {"100 °C": {"r²SCAN": -132.7, "r²SCAN+rVV10": -128.1, "PBEsol": -116.4, "RPBE": -128.4}, "400 °C": {"r²SCAN": -66.3, "r²SCAN+rVV10": -63.8, "PBEsol": -57.3, "RPBE": -64.0}, "800 °C": {"r²SCAN": -35.5, "r²SCAN+rVV10": -33.9, "PBEsol": -29.8, "RPBE": -34.0}}}}, "the lowest form, in r²SCAN": {"form": "The guest is on a site of N, 0.43 Å from its centre. Site with no atom of its own within 0.7 Å: W (1.6 Å from the guest). An atom of N (2.8 Å from the guest) lies off the sites, or shares one. An atom of W (4.2 Å from the guest) lies off the sites, or shares one.", "guest's nearest atoms' distances, Å": {"W": [2.38, 2.39, 2.58], "N": [2.67, 2.7, 2.78, 2.93, 2.94, 2.99, 3.01]}, "guest's Bader charge, e": -0.48, "guest's Bader volume, Å³": 18.5, "quanta of the guest's vibrations, meV": [18, 24, 42], "relaxation volume, Å³": 17.2, "strain energy of the fixed cell, eV": 0.31, "atoms around the guest (x y z from it, Å)": "W -2.33 -0.02 0.50; W 2.33 -0.03 0.55; W 0.06 -0.01 2.58; N 0.01 2.09 -1.66; N 0.02 -2.14 -1.64; N 2.25 -0.01 -1.62; N -2.07 2.03 0.43; N -2.06 -2.06 0.42; N 2.15 2.04 0.43; N 2.14 -2.07 0.42; N 0.05 2.02 2.46; N 0.05 -2.04 2.46; W -1.97 -2.13 -1.64; W -2.05 2.09 -1.60; W 1.98 -2.20 -1.64; W 2.06 2.17 -1.61"}, "the highest saddle for travel in all three dimensions, in r²SCAN": {"on a hop in which": "the guest moves 0.69 Å and an atom of N moves 0.59 Å", "form": "The guest lies 1.34 Å from the nearest site, which is one of N.", "guest's nearest atoms' distances, Å": {"N": [2.02, 2.27, 2.27, 2.45, 2.45], "W": [2.43, 2.43]}, "guest's Bader charge, e": 0.04, "guest's Bader volume, Å³": 12.8, "quanta of the guest's vibrations, meV": [23, 25, 33], "relaxation volume, Å³": 12.2, "strain energy of the fixed cell, eV": 0.16, "atoms around the guest (x y z from it, Å)": "N 1.99 -0.25 -0.25; N -0.83 2.11 -0.14; N -0.83 -0.14 2.11; W 1.42 1.97 -0.16; W 1.42 -0.16 1.97; N -0.76 -0.14 -2.32; N -0.76 -2.32 -0.14; W 1.34 -0.14 -2.28; W 1.34 -2.28 -0.14; N -2.76 -0.14 -0.14; W -0.79 1.98 1.98; W -0.76 1.99 -2.24; W -0.76 -2.24 1.99; W -0.74 -2.25 -2.25; W -2.82 1.94 -0.14; W -2.82 -0.14 1.94"}, "path": {"about": "These hops can be repeated without end, with any steps between forms that differ by under 0.35 Å, which are taken to have no barrier and aren't listed. Energies here are r²SCAN's with the quicker settings, which can be 0.1 eV or more off, over form A, which is the lowest. A form with no energy wasn't fully relaxed in DFT, and its shape may be a learned potential's. A is in none of these hops, so the barrier includes their forms' height over it, and reaching them from A may cost more.", "forms": {"A": {"energy, eV": 0.0, "form": "The guest is on a site of N, 0.43 Å from its centre. Site with no atom of its own within 0.7 Å: W (1.6 Å from the guest). An atom of N (2.8 Å from the guest) lies off the sites, or shares one. An atom of W (4.2 Å from the guest) lies off the sites, or shares one.", "guest's nearest atoms' distances, Å": {"W": [2.38, 2.39, 2.58], "N": [2.67, 2.7, 2.78, 2.93, 2.94, 2.99, 3.01]}}, "B": {"energy, eV": 0.08, "form": "The guest is on a site of N, 0.42 Å from its centre. Site with no atom of its own within 0.7 Å: W (1.6 Å from the guest). An atom of N (2.8 Å from the guest) lies off the sites, or shares one. An atom of W (4.1 Å from the guest) lies off the sites, or shares one.", "guest's nearest atoms' distances, Å": {"W": [2.38, 2.39, 2.56], "N": [2.61, 2.68, 2.78, 2.92, 2.95, 2.99, 3.01]}}, "C": {"energy, eV": 0.68, "form": "The guest is on a site of N, 0.09 Å from its centre. An atom of N (2.9 Å from the guest) lies off the sites, or shares one.", "guest's nearest atoms' distances, Å": {"W": [2.36, 2.36, 2.38, 2.38], "N": [2.86, 2.86, 2.87, 2.87, 2.94, 2.97, 2.97, 2.98, 2.98]}}, "D": {"energy, eV": null, "form": "The guest is on a site of N, 0.61 Å from its centre. An atom of N (3.0 Å from the guest) lies off the sites, or shares one.", "guest's nearest atoms' distances, Å": {"W": [2.42, 2.43, 2.43, 2.43], "N": [2.63, 2.63, 2.64, 2.64, 2.98]}}, "E": {"energy, eV": null, "form": "The guest lies 1.06 Å from the nearest site, which is one of N. Site with no atom of its own within 0.7 Å: N (1.1 Å from the guest). An atom of N (2.5 Å from the guest) lies off the sites, or shares one.", "guest's nearest atoms' distances, Å": {"N": [2.45, 2.45, 2.47, 2.53, 2.53, 3.0], "W": [2.48, 2.48, 2.48, 2.48, 3.08, 3.17, 3.17]}}, "F": {"energy, eV": 4.19, "form": "The guest lies 1.05 Å from the nearest site, which is one of N. Site with no atom of its own within 0.7 Å: N (1.0 Å from the guest). An atom of N (2.4 Å from the guest) lies off the sites, or shares one.", "guest's nearest atoms' distances, Å": {"N": [2.4, 2.4, 2.4, 2.49, 2.49, 3.0], "W": [2.48, 2.48, 2.5, 2.5, 3.08]}}, "G": {"energy, eV": 4.73, "form": "The guest lies 1.33 Å from the nearest site, which is one of N. Site with no atom of its own within 0.7 Å: N (1.3 Å from the guest). An atom of N (2.3 Å from the guest) lies off the sites, or shares one.", "guest's nearest atoms' distances, Å": {"N": [2.29, 2.34, 2.34, 2.34, 2.34, 2.79], "W": [2.46, 2.46, 2.46, 2.46]}}, "H": {"energy, eV": null, "form": "The guest lies 1.72 Å from the nearest site, which is one of N.", "guest's nearest atoms' distances, Å": {"N": [2.15, 2.15, 2.15, 2.62, 2.62, 2.63], "W": [2.39, 2.4, 2.4]}}}, "hops": [{"from": "B", "to": "C", "in which": "an atom of W moves 2.52 Å", "top, eV": 4.61}, {"from": "C", "to": "D", "top, eV": null, "note": "No saddle was shown to join these forms. The path is a learned potential's or a straight one, which DFT checked only by single points."}, {"from": "D", "to": "E", "top, eV": null, "note": "No saddle was shown to join these forms. The path is a learned potential's or a straight one, which DFT checked only by single points."}, {"from": "F", "to": "G", "in which": "an atom of N moves 1.25 Å", "top, eV": 5.16}, {"from": "G", "to": "H", "in which": "the guest moves 0.69 Å and an atom of N moves 0.59 Å", "top, eV": 5.17}, {"from": "H", "to": "G", "in which": "the guest moves 0.69 Å and an atom of N moves 0.59 Å", "top, eV": 5.17}, {"from": "G", "to": "F", "in which": "an atom of N moves 1.25 Å", "top, eV": 5.16}, {"from": "E", "to": "D", "top, eV": null, "note": "No saddle was shown to join these forms. The path is a learned potential's or a straight one, which DFT checked only by single points."}, {"from": "D", "to": "C", "top, eV": null, "note": "No saddle was shown to join these forms. The path is a learned potential's or a straight one, which DFT checked only by single points."}, {"from": "C", "to": "B", "in which": "an atom of W moves 2.52 Å", "top, eV": 4.61}]}, "notes_on_the_results": {"doubts": ["This crystal has empty places, and in the lowest interstitial at least one of its atoms has left its own site, which may take a high barrier. The values assume that such an atom stays near, though it may go off altogether and leave the guest with a vacancy. By the quicker settings, the guest in the undisturbed crystal lies about 4.9 eV higher, and would have a higher solution energy, a stronger binding to vacancies and perhaps a lower barrier, by up to that much.", "The fixed cell holds 0.31 eV of strain with the lowest interstitial, and in a larger one its energy would probably be lower by half of that or more.", "At a limiting saddle it's mostly the host's atoms that move, so its prefactor assumes a quantum of 20 meV for them.", "So high a barrier has many rival paths, and may be too high."]}, "run_times": ["a perfect crystal, relaxed in r²SCAN in VASP, 3 runs (1 to 6 atoms): 75 to 415 s each on 32 vCPUs (AMD EPYC).", "a perfect crystal, relaxed in PBEsol in VASP, 2 runs (1 to 6 atoms): 55 to 109 s each on 32 vCPUs (AMD EPYC).", "a perfect crystal, relaxed in RPBE in VASP, 2 runs (1 to 6 atoms): 168 to 188 s each on 32 vCPUs (AMD EPYC).", "a perfect crystal, relaxed in r²SCAN+rVV10 in VASP, 2 runs (1 to 6 atoms): 73 to 269 s each on 32 vCPUs (AMD EPYC).", "a reference gas, relaxed in r²SCAN in VASP, with its vibrations, 4 runs (2 atoms): 171 to 351 s each on 16 vCPUs (AMD EPYC).", "a reference gas, relaxed in PBEsol in VASP, with its vibrations, 4 runs (2 atoms): 78 to 195 s each on 16 vCPUs (AMD EPYC).", "a reference gas, relaxed in RPBE in VASP, with its vibrations, 4 runs (2 atoms): 80 to 185 s each on 16 vCPUs (AMD EPYC).", "a reference gas, relaxed in r²SCAN+rVV10 in VASP, with its vibrations, 4 runs (2 atoms): 389 to 1,448 s each on 16 vCPUs (AMD EPYC).", "single points in r²SCAN and r²SCAN+rVV10 in VASP, with Bader charges by critic2, and r²SCAN's levels on the fine mesh, 4 runs (96 to 97 atoms): 2,081 to 6,243 s each on 32 vCPUs (AMD EPYC, Intel Xeon).", "a PBEsol single point in VASP, on the coarse mesh, 4 runs (96 to 97 atoms): 346 to 726 s each on 16 vCPUs (AMD EPYC).", "a RPBE single point in VASP, on the coarse mesh, 4 runs (96 to 97 atoms): 816 to 948 s each on 16 vCPUs (AMD EPYC, Intel Xeon).", "a search for forms and paths with the learned potential PET-OMat-S 1.0, which only proposes structures (97 atoms): 3,818 s on 8 vCPUs (AMD EPYC).", "a search for forms and paths with the learned potential PET-MAD-S 1.6, which only proposes structures (97 atoms): 3,297 s on 8 vCPUs (AMD EPYC).", "the choice of the next runs, with any further paths from the learned potential PET-OMat-S 1.0, 18 runs: 4 to 466 s each on 4 vCPUs (AMD EPYC, Intel Xeon).", "a r²SCAN single point in VASP, to screen a proposed structure, 86 runs (97 atoms): 407 to 1,634 s each on 16 vCPUs (AMD EPYC, Intel Xeon).", "a r²SCAN relaxation in VASP, with the guest's force constants, 7 runs (97 atoms): 2,375 to 4,196 s each on 32 vCPUs (AMD EPYC, Intel Xeon).", "a r²SCAN search for a saddle in VASP, with the guest's force constants and a descent to its ends, 9 runs (97 atoms): 905 to 9,071 s each on 32 vCPUs (AMD EPYC, Intel Xeon).", "a r²SCAN search for a saddle in VASP, from an elastic band, with the guest's force constants and a descent to its ends, 2 runs (97 atoms): 5,201 to 15,435 s each on 32 vCPUs (AMD EPYC, Intel Xeon).", "PBEsol single points in VASP, with and without spin, 2 runs (97 atoms): 834 to 3,672 s each on 16 vCPUs (AMD EPYC)."]}